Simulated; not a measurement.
{"formula": "Sc4Pd7Si2", "space_group": "Pbam", "property": "orbital make-up of the electronic states", "method": {"name": "r²SCAN, with Löwdin's projections of the states", "program": "our DFT code", "known_error": "In our tests on 61 crystals, our DFT code and VASP agreed within 0.05 eV on a centre and 1 point on a share nine times in ten, but another choice of orbitals often changes a share by 10 to 60% of itself, and typically moves a centre by 0.1 eV, or by 0.3 for an early metal's d and 0.7 for a metal's p."}, "notes": ["Our DFT code projects the states on free atoms' orbitals, made orthogonal by Löwdin's method, and our own script averages over energy, so counts and shares are approximate.", "A shell's centre is the mean energy of the middle 80% of its filled states, over all its element's atoms, and its marks are the means around their 10% and 90% points. Its count includes its share of the bonds, so a formally empty shell has one too.", "Energies are from the Fermi level, and states are counted down to −12 eV, or −17 for Sc 3d and Si 3p. A shell may have gaps between its marks, so its centre is a mean and needn't be a level. Weight in a distant band can pull a mark far out, and the centre too.", "Densities of states are of both spins, and are converged to about 5%, except beside narrow peaks and in dips. Those at the Fermi level are averaged over about 0.1 eV, so beside a steep edge they take in its tail.", "The rest of the states lies in shells that aren't named, such as most elements' outer s, or in no orbital, as between the atoms. Most metals' empty p shells aren't projected on, so their neighbours' counts and shares take in part of that weight.", "The d shell of Sc is wide enough to take in part of the neighbours' states, so its weight in the filled states and at the Fermi level can be too high."], "values": {"filled_shells": {"Sc 3d": {"electrons_per_atom": 1.7, "centre_eV": -2.43, "lower_mark_eV": -5.2, "upper_mark_eV": -0.3}, "Pd 4d": {"electrons_per_atom": 9.3, "centre_eV": -3.64, "lower_mark_eV": -5.2, "upper_mark_eV": -2.1}, "Si 3p": {"electrons_per_atom": 3.1, "centre_eV": -3.76, "lower_mark_eV": -6.0, "upper_mark_eV": -0.6}}, "states_at_the_fermi_level_per_eV_per_atom": 0.44, "mean_states_per_eV_per_atom_in_ranges_from_the_fermi_level": {"−1.5 to 0 eV": 0.44, "−0.3 to 0 eV": 0.44, "0 to 0.3 eV": 0.41, "0 to 1.5 eV": 0.68}, "shares_at_the_fermi_level_percent": {"Sc 3d": 42, "Pd 4d": 20, "Si 3p": 15, "the rest": 23}, "states_at_the_fermi_level_per_eV_per_atom_of_its_element": {"Sc 3d": 0.59, "Pd 4d": 0.16, "Si 3p": 0.43}}, "structure": {"cell": {"a": 6.546, "b": 16.473, "c": 3.924}, "sites": [["Sc", "4g", 0.0245, 0.2885, 0], ["Sc", "4g", 0.2176, 0.539, 0], ["Pd", "2b", 0, 0, 0.5], ["Pd", "4g", 0.0927, 0.8844, 0], ["Pd", "4h", 0.0908, 0.4215, 0.5], ["Pd", "4h", 0.209, 0.1666, 0.5], ["Si", "4h", 0.1666, 0.8094, 0.5]], "relaxed_in": "r²SCAN", "starting_structure": "a guess, made by putting other elements into another crystal's structure, and relaxing or resizing it with learned potentials"}, "ground_state": {"method": "r²SCAN", "program": "our DFT code", "energy_above_hull_meV_per_atom": 9, "magnetic_order": "none"}, "notes_on_the_results": {"notes": ["Within 1.5 eV of the Fermi level the density of states, per eV and atom and averaged over about 0.1 eV, is highest (1.13) at +1.45 eV. Within 1.5 eV of the Fermi level it is lowest (0.33) at −1.05 eV."]}, "run_times": {"this_property": ["Our DFT code, r²SCAN single point with density of states (26 atoms, 162 k-points, 680-point k-mesh for the density of states): 3.1 min on 16 vCPUs (Intel Xeon)."]}}